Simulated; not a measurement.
{"reaction": "Ti(CH3)2Cp2 + SiH4 → Ti(SiH3)(CH3)Cp2 + CH4", "what": "Silylation in the gas: the SiH3 of SiH4 takes the place of CH3 on Ti, and that leaves with its H.", "abbreviations": {"Cp": "cyclopentadienyl, C5H5"}, "about": "One reaction of two uncharged molecules in the gas. The first is a precursor for atomic layer or chemical vapour deposition, a fragment of one or the product of its earlier exchanges, and the other a co-reactant, etchant, by-product or radical that it may meet. Such reactions run where doses overlap, and are only analogues of those on a surface. The reaction was listed by rule, so the same pair may react faster in another way, and its molecules may never have been made. Each is taken as a monomer, though some, such as BH3 and many of Al's, dimerise. Formulas show which atoms are joined, and no multiple bonds.", "method": {"program": "PySCF 2.15.1, in Gaussian basis sets with density fitting. Elements beyond Kr have scalar-relativistic core potentials, and lighter ones no relativity.", "search": "The learned potential OrbMol-v2 searched each molecule's shapes, conformers and spins. It sought the path from random guesses with the bonds half made, and by drawing the free molecules together, and followed each saddle down on both sides. Isomers of one complex are taken to interconvert freely.", "structures": "The lowest few forms of each molecule and the lowest path's saddles were relaxed in ωB97X-D3(BJ), in def2-TZVP with def2-SVP on C and H. So were that path's intermediates, and the reactants' complex and the deepest one where the potential binds them by over 34 kJ/mol, in one whole spin. That functional also gave the harmonic vibrations (by finite differences), the dipoles, the Mayer bond orders and the Hirshfeld charges, whose free atoms are spherical, spin-restricted Hartree–Fock ones.", "energies": "Single points on those structures in def2-TZVPD, with no counterpoise correction. ωB97M-V is the main method, and each molecule has the spin that is lowest in it. Open shells are unrestricted, and so is a singlet saddle, pair's complex or molecule with a partly filled d shell, where ωB97X-D3(BJ) finds that lower. Those states were tested for stability only in that functional, from which the others start. The d⁰ molecules of Cr, Ru and Os were tested too, unless a doubt says otherwise, but are taken as open shells only where all four functionals prefer that by 8 kJ/mol or more, since exact exchange favours it. Other singlet molecules are restricted and untested. r²SCAN has no exact exchange, and usually puts barriers too low. Spin–orbit coupling is left out, but for the levels of free O, OH and halogen atoms, which are from separate first-order PBE0 runs in our DFT code.", "thermal_terms": "Ideal gases at 1 bar, of rigid rotors with unscaled harmonic vibrations, each in one conformer. The entropy of modes under about 100 cm⁻¹ is damped by Grimme's formula. All the methods share these terms.", "rates": "Transition-state theory from the free reactants over each saddle, with Eckart's tunnelling. That is in series with their meeting, as hard spheres 5 Å across, and with the products' parting, by detailed balance with such a meeting (or for a single product, with its falling apart at kT/h). They're forward rates, in the limit of high pressure, with any complex in a steady state. An error of 10 kJ/mol changes one eightfold at 300 °C. The shared entropies' error can be tenfold too, and isn't in the spread."}, "known_errors": ["Against measurements on small molecules, ωB97M-V missed three of our five marks. Its reaction enthalpies are off by 7 kJ/mol on average (8%) in 27 cases with no transition metal, which passed, and by 20 (24%) in 14 with one, which missed. Its 16 rates of abstraction are off threefold on average, which passed. Its 12 other rates are off twentyfold, and their changes between like cases by 106%, which missed. The worst are its only two of transition metals: Ti(NMe2)4 with NH3 is ten million times too slow, for no known reason, and Fe(CO)4 with H2, which changes spin, 20,000 times too fast. Its 20 activation energies are off by 7 kJ/mol (42%), which missed. In that order CCSD(T), which lacks that Ti case, is off by 6%, 16%, elevenfold, eightfold and 21%. Four more cases have no calculated rate. Nearly all the rates are of silanes and germanes, and none is of Mo, W, Ru, Rh or Ir, nor of an exchange between centres, a silylation, an addition to an oxo or a transfer of O.", "In 47 random cases with a rate, most of them small, a separate search from other random starts gave one over ten times higher in 1 (2%), by 300,000 times, and over ten times lower in 2.", "DFT refines only the potential's lowest saddle for a stage, unless that fails. "], "molecules": {"Ti(CH3)2Cp2": {"spin": "singlet", "reacting_bonds": ["Ti–C 2.14 Å, order 1.11"], "dipole_D": 1.65, "symmetry_number": 2}, "SiH4": {"spin": "singlet", "reacting_bonds": ["H–Si 1.48 Å, order 0.96"], "dipole_D": 0.0, "symmetry_number": 12}, "Ti(SiH3)(CH3)Cp2": {"spin": "singlet", "reacting_bonds": ["Ti–Si 2.49 Å, order 0.83"], "dipole_D": 3.56, "symmetry_number": 1}, "CH4": {"spin": "singlet", "reacting_bonds": ["H–C 1.10 Å, order 1.00"], "dipole_D": 0.0, "symmetry_number": 12}}, "reaction_enthalpy_at_298_K_kJ_mol": {"ωB97M-V": -64.1, "PW6B95-D3(BJ)": -69.7, "PBE0-D3(BJ)": -73.6, "r²SCAN-D4": -57.4, "range": "16.2 kJ/mol, 24% of their mean size", "signs": "agree"}, "of_which_zero_point_kJ_mol": 7.8, "reaction_entropy_at_298_K_J_mol_K": -4.9, "ωB97M-V_reaction_free_energy_at_1_bar_kJ_mol": {"100 °C": -62.2, "200 °C": -61.6, "300 °C": -60.9, "400 °C": -60.2}, "paths": [{"whole_spin": "singlet", "tries": 208, "path": "The lowest found. A lower one may exist.", "stages": [{"saddle_between": "the reactants' complex and the products' complex, by descents on the potential, whose saddle is like this one", "imaginary_mode_cm-1": "715i", "enthalpy_over_the_free_reactants_at_298_K_kJ_mol": {"ωB97M-V": 120.5, "PW6B95-D3(BJ)": 97.3, "PBE0-D3(BJ)": 93.8, "r²SCAN-D4": 101.2, "range": "26.7 kJ/mol, 26% of their mean size", "signs": "agree"}, "of_which_zero_point_kJ_mol": 14.9, "entropy_at_298_K_J_mol_K": -172.3, "parting": ["Ti–C 2.38 Å, order 0.81", "H–Si 1.66 Å, order 0.44"], "forming": ["Ti–Si 2.72 Å, order 0.50", "H–C 1.54 Å, order 0.23"], "other_bonds_between_the_two": ["Ti–H 1.74 Å, order 0.32", "C–Si 2.53 Å, order 0.19"], "charge_on_the_first_reactants_atoms_e": 0.07, "structure_Å": "Ti 0.00 0.00 0.00; C -0.57 0.57 2.17; H -0.68 1.65 2.35; H -0.04 0.16 3.04; H -1.57 0.12 2.21; C 1.99 0.12 -1.31; H 1.58 -0.14 -2.30; H 2.75 -0.61 -1.03; H 2.50 1.09 -1.40; C -0.13 1.81 -1.58; H 0.75 2.16 -2.12; C -0.57 2.29 -0.33; H -0.10 3.07 0.26; C -1.78 1.60 -0.02; H -2.40 1.76 0.86; C -2.04 0.68 -1.04; H -2.89 -0.01 -1.08; C -1.00 0.78 -2.00; H -0.90 0.20 -2.92; C 0.57 -2.16 -0.82; H 1.22 -2.29 -1.68; C -0.83 -2.06 -0.85; H -1.45 -2.07 -1.74; C -1.29 -1.93 0.49; H -2.33 -1.81 0.81; C -0.17 -1.99 1.34; H -0.18 -1.94 2.43; C 0.99 -2.10 0.54; H 2.02 -2.16 0.90; Si 1.90 0.89 1.74; H 2.09 -0.19 2.74; H 3.30 1.15 1.26; H 1.51 2.18 2.36; H 1.66 0.50 0.15"}]}], "rates": {"°C": [100, 200, 300, 400], "log10_rate_constant_cm3_per_molecule_and_s": {"ωB97M-V": [-32.1, -28.5, -26.0, -24.3], "PW6B95-D3(BJ)": [-28.9, -25.9, -23.9, -22.5], "PBE0-D3(BJ)": [-28.4, -25.5, -23.6, -22.2], "r²SCAN-D4": [-29.4, -26.3, -24.3, -22.8], "range": [3.7, 3.0, 2.4, 2.1]}, "ωB97M-V_log10_chance_per_collision": [-22.8, -19.1, -16.8, -15.1], "ωB97M-V_limited_at_300_°C_by": "a saddle", "ωB97M-V_tunnelling_factor_at_the_highest_saddle": [1.4, 1.2, 1.2, 1.1]}, "run_times": ["search over shapes, conformers and spins, with the learned potential OrbMol-v2, 2 runs (29 atoms): 190 to 250 s each on 16 vCPUs (AMD EPYC).", "ωB97X-D3(BJ) relaxations and vibrations, and single points in four functionals, in PySCF (29 atoms): 4,002 s on 8 vCPUs (AMD EPYC).", "search over shapes, conformers and spins, with the learned potential OrbMol-v2, 2 runs (5 atoms): 9 to 13 s each on 4 vCPUs (Intel Xeon).", "ωB97X-D3(BJ) relaxations and vibrations, and single points in four functionals, in PySCF, 2 runs (5 atoms): 15 to 24 s each on 4 vCPUs (AMD EPYC).", "ωB97X-D3(BJ) relaxations and vibrations, and single points in four functionals, in PySCF (29 atoms): 2,589 s on 16 vCPUs (AMD EPYC).", "search for a reaction's path, with the learned potential OrbMol-v2, 2 runs (34 atoms): 2,557 to 3,311 s each on 16 vCPUs (AMD EPYC).", "ωB97X-D3(BJ) saddle search and vibrations, and single points in four functionals, in PySCF (34 atoms): 4,951 s on 16 vCPUs (AMD EPYC)."]}